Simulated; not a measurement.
{"series": "The (100) films of Mo3Si (A15) with both faces ending in Mo and Si", "what_changes": "the thickness", "about": "These values are gathered from the members' own records, and the series may have further members that aren't given here. A pair of members is compared in the methods that have both. The methods disagree on it if two put it in opposite orders, each by more than any stated margin, and it's otherwise too close to tell if one is within that margin. Signs are counted likewise. A percentage is null where the mean size is within the margin. Agreement between methods doesn't show that they're right.", "quantities": [{"quantity": "the ballistic conductance per area along [010], in 1/(fΩ m²)", "methods_and_checks": [{"for": ["0.18 nm, of Mo2Si", "0.67 nm, of Mo8Si3", "0.92 nm, of Mo11Si4", "1.16 nm, of Mo14Si5", "1.41 nm, of Mo17Si6"], "about": "Plane-wave DFT in VASP, for perfect, free-standing cuts through the crystal, relaxed in r²SCAN in their shortest repeat, and scaled to each other method's lattice. PBEsol+SOC has spin–orbit coupling. Sizes are nominal. The ballistic conductance counts the open channels at 300 K, and isn't a resistivity. It hasn't been checked against measurements."}, {"for": ["0.43 nm, of Mo5Si2"], "about": "Plane-wave DFT in VASP, for perfect, free-standing cuts through the crystal, relaxed in r²SCAN in their shortest repeat, and scaled to each other method's lattice. Sizes are nominal. The ballistic conductance counts the open channels at 300 K, and isn't a resistivity. It hasn't been checked against measurements."}], "members": [{"member": "0.18 nm, of Mo2Si", "note": "An atom moved by 0.6 Å from the ideal cut, so this has partly rebuilt itself, and may no longer have the named faces or the crystal's packing. It has moments in r²SCAN, unlike the bulk in these runs. r²SCAN tends to overestimate a metal's moments, so they may be too large or spurious. The methods differ by over half on the largest moment, which is part of their spread. In r²SCAN it has a gap, so only thermal carriers conduct, and their number is very unsure, as these functionals usually underestimate gaps. The work function is then counted from within that gap. In PBEsol, RPBE and PBEsol+SOC the conductance changes by over half within 0.1 eV of the chemical potential, so a small error in the levels would move it much.", "r²SCAN": 0.0136, "PBEsol": 0.4, "RPBE": 0.0928, "PBEsol+SOC": 0.373}, {"member": "0.43 nm, of Mo5Si2", "note": "It has moments in r²SCAN, unlike the bulk in these runs. r²SCAN tends to overestimate a metal's moments, so they may be too large or spurious.", "r²SCAN": 0.898, "PBEsol": 1.01, "RPBE": 0.916}, {"member": "0.67 nm, of Mo8Si3", "r²SCAN": 0.904, "PBEsol": 0.976, "RPBE": 0.913, "PBEsol+SOC": 0.947}, {"member": "0.92 nm, of Mo11Si4", "r²SCAN": 0.719, "PBEsol": 0.723, "RPBE": 0.709, "PBEsol+SOC": 0.712}, {"member": "1.16 nm, of Mo14Si5", "r²SCAN": 0.825, "PBEsol": 0.823, "RPBE": 0.81, "PBEsol+SOC": 0.818}, {"member": "1.41 nm, of Mo17Si6", "r²SCAN": 0.722, "PBEsol": 0.728, "RPBE": 0.711, "PBEsol+SOC": 0.714}], "agreement": {"margin": 0.02, "all methods": {"on_each_member's_sign": {"agree": 5, "disagree": 0, "too_close_to_tell": 1}, "on_each_pair's_order": {"agree": 13, "disagree": 0, "too_close_to_tell": 2}}, "PBEsol against r²SCAN": {"on_each_member's_sign": {"agree": 5, "disagree": 0, "too_close_to_tell": 1}, "on_each_pair's_order": {"agree": 13, "disagree": 0, "too_close_to_tell": 2}, "mean_difference": 0.0964, "mean_absolute_difference_as_percent_of_the_mean_size": 14.3, "mean_absolute_difference_in_changes_between_members_as_percent_of_their_mean_size": 45.8}, "RPBE against r²SCAN": {"on_each_member's_sign": {"agree": 5, "disagree": 0, "too_close_to_tell": 1}, "on_each_pair's_order": {"agree": 13, "disagree": 0, "too_close_to_tell": 2}, "mean_difference": 0.0117, "mean_absolute_difference_as_percent_of_the_mean_size": 3.5, "mean_absolute_difference_in_changes_between_members_as_percent_of_their_mean_size": 11.3}, "PBEsol+SOC against r²SCAN": {"on_each_member's_sign": {"agree": 4, "disagree": 0, "too_close_to_tell": 1}, "on_each_pair's_order": {"agree": 9, "disagree": 0, "too_close_to_tell": 1}, "mean_difference": 0.0761, "mean_absolute_difference_as_percent_of_the_mean_size": 13.3, "mean_absolute_difference_in_changes_between_members_as_percent_of_their_mean_size": 41.6}}}, {"quantity": "the ballistic conductance per area along [001], in 1/(fΩ m²)", "methods_and_checks": [{"for": ["0.18 nm, of Mo2Si", "0.67 nm, of Mo8Si3", "0.92 nm, of Mo11Si4", "1.16 nm, of Mo14Si5", "1.41 nm, of Mo17Si6"], "about": "Plane-wave DFT in VASP, for perfect, free-standing cuts through the crystal, relaxed in r²SCAN in their shortest repeat, and scaled to each other method's lattice. PBEsol+SOC has spin–orbit coupling. Sizes are nominal. The ballistic conductance counts the open channels at 300 K, and isn't a resistivity. It hasn't been checked against measurements."}, {"for": ["0.43 nm, of Mo5Si2"], "about": "Plane-wave DFT in VASP, for perfect, free-standing cuts through the crystal, relaxed in r²SCAN in their shortest repeat, and scaled to each other method's lattice. Sizes are nominal. The ballistic conductance counts the open channels at 300 K, and isn't a resistivity. It hasn't been checked against measurements."}], "members": [{"member": "0.18 nm, of Mo2Si", "note": "An atom moved by 0.6 Å from the ideal cut, so this has partly rebuilt itself, and may no longer have the named faces or the crystal's packing. It has moments in r²SCAN, unlike the bulk in these runs. r²SCAN tends to overestimate a metal's moments, so they may be too large or spurious. The methods differ by over half on the largest moment, which is part of their spread. In r²SCAN it has a gap, so only thermal carriers conduct, and their number is very unsure, as these functionals usually underestimate gaps. The work function is then counted from within that gap. In PBEsol, RPBE and PBEsol+SOC the conductance changes by over half within 0.1 eV of the chemical potential, so a small error in the levels would move it much.", "PBEsol": 0.517, "PBEsol+SOC": 0.465}, {"member": "0.43 nm, of Mo5Si2", "note": "It has moments in r²SCAN, unlike the bulk in these runs. r²SCAN tends to overestimate a metal's moments, so they may be too large or spurious.", "r²SCAN": 0.898, "PBEsol": 1.01, "RPBE": 0.916}, {"member": "0.67 nm, of Mo8Si3", "r²SCAN": 0.728, "PBEsol": 0.752, "RPBE": 0.723, "PBEsol+SOC": 0.701}, {"member": "0.92 nm, of Mo11Si4", "r²SCAN": 0.719, "PBEsol": 0.723, "RPBE": 0.709, "PBEsol+SOC": 0.712}, {"member": "1.16 nm, of Mo14Si5", "r²SCAN": 0.709, "PBEsol": 0.695, "RPBE": 0.696, "PBEsol+SOC": 0.677}, {"member": "1.41 nm, of Mo17Si6", "r²SCAN": 0.722, "PBEsol": 0.728, "RPBE": 0.711, "PBEsol+SOC": 0.714}]}, {"quantity": "the excess energy over the bulk and any surplus element, for the nominal surface, as a mean of both faces, in J/m²", "methods_and_checks": [{"for": ["0.18 nm, of Mo2Si", "0.67 nm, of Mo8Si3", "0.92 nm, of Mo11Si4", "1.16 nm, of Mo14Si5", "1.41 nm, of Mo17Si6"], "about": "Plane-wave DFT in VASP, for perfect, free-standing cuts through the crystal, relaxed in r²SCAN in their shortest repeat, and scaled to each other method's lattice. PBEsol+SOC has spin–orbit coupling. Sizes are nominal. The ballistic conductance counts the open channels at 300 K, and isn't a resistivity. It hasn't been checked against measurements."}, {"for": ["0.43 nm, of Mo5Si2"], "about": "Plane-wave DFT in VASP, for perfect, free-standing cuts through the crystal, relaxed in r²SCAN in their shortest repeat, and scaled to each other method's lattice. Sizes are nominal. The ballistic conductance counts the open channels at 300 K, and isn't a resistivity. It hasn't been checked against measurements."}], "members": [{"member": "0.18 nm, of Mo2Si", "note": "An atom moved by 0.6 Å from the ideal cut, so this has partly rebuilt itself, and may no longer have the named faces or the crystal's packing. It has moments in r²SCAN, unlike the bulk in these runs. r²SCAN tends to overestimate a metal's moments, so they may be too large or spurious. The methods differ by over half on the largest moment, which is part of their spread. In r²SCAN it has a gap, so only thermal carriers conduct, and their number is very unsure, as these functionals usually underestimate gaps. The work function is then counted from within that gap. In PBEsol, RPBE and PBEsol+SOC the conductance changes by over half within 0.1 eV of the chemical potential, so a small error in the levels would move it much.", "r²SCAN": 2.68, "PBEsol": 2.87, "RPBE": 2.34}, {"member": "0.43 nm, of Mo5Si2", "note": "It has moments in r²SCAN, unlike the bulk in these runs. r²SCAN tends to overestimate a metal's moments, so they may be too large or spurious.", "r²SCAN": 2.65, "PBEsol": 2.8, "RPBE": 2.33}, {"member": "0.67 nm, of Mo8Si3", "r²SCAN": 2.49, "PBEsol": 2.62, "RPBE": 2.16}, {"member": "0.92 nm, of Mo11Si4", "r²SCAN": 2.43, "PBEsol": 2.56, "RPBE": 2.1}, {"member": "1.16 nm, of Mo14Si5", "r²SCAN": 2.37, "PBEsol": 2.5, "RPBE": 2.05}, {"member": "1.41 nm, of Mo17Si6", "r²SCAN": 2.4, "PBEsol": 2.53, "RPBE": 2.07}], "agreement": {"margin": 0.03, "all methods": {"on_each_member's_sign": {"agree": 6, "disagree": 0}, "on_each_pair's_order": {"agree": 12, "disagree": 0, "too_close_to_tell": 3}}, "PBEsol against r²SCAN": {"on_each_member's_sign": {"agree": 6, "disagree": 0}, "on_each_pair's_order": {"agree": 12, "disagree": 0, "too_close_to_tell": 3}, "mean_difference": 0.143, "mean_absolute_difference_as_percent_of_the_mean_size": 5.7, "mean_absolute_difference_in_changes_between_members_as_percent_of_their_mean_size": 15.3}, "RPBE against r²SCAN": {"on_each_member's_sign": {"agree": 6, "disagree": 0}, "on_each_pair's_order": {"agree": 12, "disagree": 0, "too_close_to_tell": 3}, "mean_difference": -0.328, "mean_absolute_difference_as_percent_of_the_mean_size": 13.1, "mean_absolute_difference_in_changes_between_members_as_percent_of_their_mean_size": 5.5}}}]}